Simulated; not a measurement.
{"series": "The slip by 1/2[1 -1 1] on (1 1 0) in B2 RhAl, by normal strain", "what_changes": "the normal strain", "about": "These values are gathered from the members' own records, and the series may have further members that aren't given here. A pair of members is compared in the methods that have both. The methods disagree on it if two put it in opposite orders, each by more than any stated margin, and it's otherwise too close to tell if one is within that margin. Signs are counted likewise. A percentage is null where the mean size is within the margin. Agreement between methods doesn't show that they're right.", "quantities": [{"quantity": "the highest energy on the straight path, in mJ/m²", "methods_and_checks": [{"for": ["−3% of normal strain", "+3% of normal strain"], "about": "r²SCAN relaxed a member in the DFT code, with plane waves and PAW, and any other functional is a single point on that structure, scaled to its own volume but for HSE06 and TASK. The strain lies along the normal, with the plane's lattice held. Every functional's energy is at r²SCAN's constant normal stress, and counts the work done against that, which is most of the strain's effect, so their agreement on it says little. The energy of slip hasn't been checked against measurements. The effect of strain or of carriers hasn't been checked against measurements."}, {"for": ["none"], "about": "r²SCAN relaxed a member in the DFT code, with plane waves and PAW, and any other functional is a single point on that structure, scaled to its own volume but for HSE06 and TASK. The energy of slip hasn't been checked against measurements."}], "members": [{"member": "−3% of normal strain", "r2SCAN": 1673.0, "PBEsol": 1634.0, "RPBE": 1503.0, "LDA": 1686.0}, {"member": "none", "r2SCAN": 1314.0, "PBEsol": 1274.0, "RPBE": 1131.0, "LDA": 1322.0}, {"member": "+3% of normal strain", "r2SCAN": 979.0, "PBEsol": 941.0, "RPBE": 774.0, "LDA": 987.0}], "agreement": {"margin": 5.0, "all methods": {"on_each_member's_sign": {"agree": 3, "disagree": 0}, "on_each_pair's_order": {"agree": 3, "disagree": 0}}, "PBEsol against r2SCAN": {"on_each_member's_sign": {"agree": 3, "disagree": 0}, "on_each_pair's_order": {"agree": 3, "disagree": 0}, "mean_difference": -39.0, "mean_absolute_difference_as_percent_of_the_mean_size": 3.0, "mean_absolute_difference_in_changes_between_members_as_percent_of_their_mean_size": 0.3}, "RPBE against r2SCAN": {"on_each_member's_sign": {"agree": 3, "disagree": 0}, "on_each_pair's_order": {"agree": 3, "disagree": 0}, "mean_difference": -186.0, "mean_absolute_difference_as_percent_of_the_mean_size": 14.1, "mean_absolute_difference_in_changes_between_members_as_percent_of_their_mean_size": 5.0}, "LDA against r2SCAN": {"on_each_member's_sign": {"agree": 3, "disagree": 0}, "on_each_pair's_order": {"agree": 3, "disagree": 0}, "mean_difference": 9.67, "mean_absolute_difference_as_percent_of_the_mean_size": 0.7, "mean_absolute_difference_in_changes_between_members_as_percent_of_their_mean_size": 0.7}}}]}